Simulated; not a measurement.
{"formula": "SrY3Rh8", "space_group": "R3m", "property": "orbital make-up of the electronic states", "method": {"name": "r²SCAN, with Löwdin's projections of the states", "program": "our DFT code", "known_error": "In our tests on 61 crystals, our DFT code and VASP agreed within 0.05 eV on a centre and 1 point on a share nine times in ten, but another choice of orbitals often changes a share by 10 to 60% of itself, and typically moves a centre by 0.1 eV, or by 0.3 for an early metal's d and 0.7 for a metal's p."}, "notes": ["Our DFT code projects the states on free atoms' orbitals, made orthogonal by Löwdin's method, and our own script averages over energy, so counts and shares are approximate.", "A shell's centre is the mean energy of the middle 80% of its filled states, over all its element's atoms, and its marks are the means around their 10% and 90% points. Its count includes its share of the bonds, so a formally empty shell has one too.", "Energies are from the Fermi level, and states are counted down to −12 eV, or −17 for Y 4d. A shell may have gaps between its marks, so its centre is a mean and needn't be a level. Weight in a distant band can pull a mark far out, and the centre too.", "Densities of states are of both spins, and are converged to about 5%, except beside narrow peaks and in dips. Those at the Fermi level are averaged over about 0.1 eV, so beside a steep edge they take in its tail.", "The rest of the states lies in shells that aren't named, such as most elements' outer s, or in no orbital, as between the atoms. Most metals' empty p shells aren't projected on, so their neighbours' counts and shares take in part of that weight.", "The empty d shell of Sr is projected on for the shares, and not for the counts.", "The d shells of Sr and Y are wide enough to take in part of the neighbours' states, so their weight in the filled states and at the Fermi level can be too high."], "values": {"filled_shells": {"Y 4d": {"electrons_per_atom": 2.0, "centre_eV": -2.47, "lower_mark_eV": -4.2, "upper_mark_eV": -0.8}, "Rh 4d": {"electrons_per_atom": 8.3, "centre_eV": -2.41, "lower_mark_eV": -4.2, "upper_mark_eV": -0.6}}, "states_at_the_fermi_level_per_eV_per_atom": 0.54, "mean_states_per_eV_per_atom_in_ranges_from_the_fermi_level": {"−1.5 to 0 eV": 1.3, "−0.3 to 0 eV": 0.89, "0 to 0.3 eV": 0.51, "0 to 1.5 eV": 0.59}, "shares_at_the_fermi_level_percent": {"Rh 4d": 75, "Y 4d": 14, "Sr 4d": 3, "the rest": 8}, "states_at_the_fermi_level_per_eV_per_atom_of_its_element": {"Sr 4d": 0.21, "Y 4d": 0.31, "Rh 4d": 0.61}}, "structure": {"cell": {"a": 5.331, "c": 26.141}, "sites": [["Sr", "3a", 0, 0, 0], ["Y", "3a", 0, 0, 0.1244], ["Y", "3a", 0, 0, 0.5005], ["Y", "3a", 0, 0, 0.6261], ["Rh", "3a", 0, 0, 0.3128], ["Rh", "3a", 0, 0, 0.8129], ["Rh", "9b", 0.1659, 0.8341, 0.3981], ["Rh", "9b", 0.1678, 0.8322, 0.8945]], "relaxed_in": "r²SCAN", "starting_structure": "a guess, made by putting other elements into a known structure and scaling its cell"}, "ground_state": {"method": "r²SCAN", "program": "our DFT code", "energy_above_hull_meV_per_atom": 2, "magnetic_order": "none"}, "notes_on_the_results": {"notes": ["Within 1.5 eV of the Fermi level the density of states, per eV and atom and averaged over about 0.1 eV, is highest (2.27) at −0.90 eV. Within 1.5 eV of the Fermi level it is lowest (0.44) at +0.35 eV."]}, "run_times": {"this_property": ["Our DFT code, r²SCAN single point with density of states, 2 runs (12 atoms, 8×8×8 k-mesh, 15×15×15 k-mesh for the density of states): 92 s to 1.7 min each on 16 vCPUs.", "Of these, the runs added for the analysis of the shells (methods run: r²SCAN) used 25 vCPU-minutes.", "Of these, the runs added for the analysis of the Fermi level (methods run: r²SCAN) used 27 vCPU-minutes.", "A calculation may also rest on runs that weren't added for it."]}}